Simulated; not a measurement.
{"formula": "EuPd(IO3)4", "space_group": "P1", "property": "magnetic ground state among collinear orders", "method": {"name": "r²SCAN", "program": "dft", "known_error": "On compounds whose moments are Eu's in our tests, it told rightly whether a magnet has a net moment or is an antiferromagnet in 40 of 65, gave a net moment to 25 of the 51 antiferromagnets, and gave moments to all 6 that have no magnetic order. Its competing phases and elements may have used any of our builds. Put on one zero, their energies agreed within 0.13 meV per atom in nine of ten, but about one magnetic run in fifty ended in another state."}, "notes": ["The moments are spins alone, and a site's is that within a sphere whose radius is about 0.4 of its atom's shortest bond.", "The polarisation is averaged over about 0.1 eV.", "r²SCAN can make the volume of a compound of divalent Eu 5% too small.", "r²SCAN can choose the wrong magnetic order in a metal."], "caution": "Some of these results are doubtful; see the notes after them.", "structure": {"cell": {"a": 5.617, "b": 7.164, "c": 8.226, "alpha": 105.65, "beta": 96.84, "gamma": 111.57}, "sites": [["Eu", "1a", -0.0004, 0.0001, 0.0129], ["Pd", "1a", 0.2123, 0.0087, 0.459], ["I", "1a", 0.3075, 0.6377, 0.1708], ["I", "1a", 0.3112, 0.7127, 0.6977], ["I", "1a", 0.612, 0.3511, 0.8415], ["I", "1a", 0.6967, 0.3099, 0.3253], ["O", "1a", 0.0269, 0.3766, 0.0769], ["O", "1a", 0.0886, 0.7758, 0.2221], ["O", "1a", 0.0908, 0.8122, 0.6006], ["O", "1a", 0.1811, 0.7307, 0.8916], ["O", "1a", 0.3, 0.2539, 0.6808], ["O", "1a", 0.3365, 0.1999, 0.3128], ["O", "1a", 0.4197, 0.6369, 0.3848], ["O", "1a", 0.4575, 0.2804, 0.0129], ["O", "1a", 0.6137, 0.9588, 0.7848], ["O", "1a", 0.6459, 0.6257, 0.9064], ["O", "1a", 0.7174, 0.0597, 0.2209], ["O", "1a", 0.8199, 0.3512, 0.5508]], "relaxed_in": "r²SCAN", "starting_structure": "a guess, made by putting other elements into another crystal's structure, and relaxing or resizing it with learned potentials"}, "values": {"magnetic_order": "ferromagnetic", "kind_of_order_is_decided_in_this_method": false, "net_moment_μB_per_formula_unit": 7.0, "magnetisation_T": 0.28, "site_moments_μB": {"Eu": 6.55, "Pd": 0.16}, "spin_polarisation_at_fermi_level_percent": 100, "whole_band_gap_of_the_insulating_spin_eV": 2.23, "list_of_orders": [{"order": "parallel spins", "energy_meV_per_magnetic_atom": 0}, {"order": "spins opposed in none of the Eu–Eu pairs at 5.62 Å, all at 7.16 Å and none at 8.23 Å", "energy_meV_per_magnetic_atom": 2.8}, {"order": "spins opposed in all of the Eu–Eu pairs at 5.62 Å, all at 7.16 Å and none at 8.23 Å", "energy_meV_per_magnetic_atom": 3.2}, {"order": "spins opposed in all of the Eu–Eu pairs at 5.62 Å, none at 7.16 Å and none at 8.23 Å", "energy_meV_per_magnetic_atom": 3.7}]}, "ground_state": {"method": "r²SCAN", "program": "dft", "energy_above_hull_meV_per_atom": 45}, "notes_on_the_results": {"notes": ["By their coarse meshes of k-points, the list's energies can be several meV off.", "The magnetic order is undecided, since the lowest states are too close to rank with confidence. One of them has opposed spins and no net moment, and the values are for another.", "This is the lowest state found from nine collinear starts. The list's distances and energies, per Eu, are from rougher runs with fewer k-points, on the structure relaxed from parallel spins. With the full k-points, and relaxed only where that promised a gain, the best other state lies 2.8 meV per Eu higher. The list leaves out further states, from +9.2 up.", "It is a half-metal, with its gap in the minority spin. r²SCAN puts europium's filled 4f states too high, which often closes a gap, and then makes its magnetic order and spin polarisation unreliable. In that functional the crystal's electrons nearly fill whole bands, so the real one may well be a semiconductor.", "Its bands and formation energy have no values with spin–orbit coupling, since the further runs for that didn't find the crystal's magnetic state again.", "The sizes of their spin moments in μB with the coupling, and in brackets without it, are: Eu 6.51 (6.55), Pd 0.16 (0.15), net 6.97 (6.45) per formula unit.", "The ground state leaves out spin–orbit coupling, which would change its few states at the Fermi level."]}}